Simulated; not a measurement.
{"formula": "BaLa5Ag6", "space_group": "Cmmm", "property": "plasma frequency and Fermi velocity", "method": {"name": "r²SCAN", "program": "The DFT code and BoltzTraP2 26.3.1", "known_error": "In our tests on 28 metals, its plasma frequencies missed the measured ones by 13% in the median and were mostly too high, most of all in the magnets Fe and FeSn, at 1.7 and 2.6 times the measured."}, "notes": ["BoltzTraP2 interpolated the bands from 5484 irreducible k-points. The sums over the Fermi surface are at 300 K, without spin–orbit coupling. The plasma frequency is Drude's, unscreened. All electrons are taken to have one mean free path λ, which isn't calculated. Correlations that make electrons heavier are left out."], "structure": {"cell": {"a": 5.429, "b": 16.407, "c": 7.714}, "sites": [["Ba", "2a", 0, 0, 0], ["La", "2d", 0, 0, 0.5], ["La", "4i", 0, 0.3353, 0], ["La", "4j", 0, 0.3344, 0.5], ["Ag", "4l", 0, 0.5, 0.2734], ["Ag", "8n", 0, 0.1752, 0.2559]], "relaxed_in": "r²SCAN", "starting_structure": "a guess, made by putting other elements into a known structure and scaling its cell"}, "values": {"plasma_frequency_eV": 4.1, "rms_fermi_velocity_1e5_m_per_s": 4.87, "resistivity_times_mean_free_path_1e-16_ohm_m2": 14.8, "lowest_plasma_frequency_eV": 3.6, "highest_plasma_frequency_eV": 4.48, "resistivity_times_mean_free_path_along_best_axis_1e-16_ohm_m2": 12.6, "resistivity_times_mean_free_path_along_worst_axis_1e-16_ohm_m2": 18.6}, "ground_state": {"method": "r²SCAN", "program": "dft", "energy_above_hull_meV_per_atom": 30, "magnetic_order": "none"}, "notes_on_the_results": {"notes": ["The plasma frequency is 4.48 eV along a, 4.18 along b and 3.60 along c, with a root mean square of 4.10. On their own k-mesh, these sums have 0.78 states per eV and atom at the Fermi level.", "The resistivity times λ is 12.6 × 10⁻¹⁶ Ω m² along a, 14.4 along b and 18.6 along c, with a harmonic mean of 14.8."]}, "run_times": {"this_property": ["r²SCAN single point with band energies, 19 runs (12 atoms, 144 k-points): from 25 s (bands at 50 k-points) to 2.0 min (bands at 783 k-points) on 16 vCPUs (Intel Xeon), summing to 24 min.", "BoltzTraP2, band interpolation and Boltzmann transport, 5 runs (12 atoms, 11 bands): from 4 s (50 irreducible k-points) to 34 s (1,881 irreducible k-points) on 4 vCPUs (AMD EPYC), summing to 53 s.", "BoltzTraP2, band interpolation and Boltzmann transport (12 atoms, 11 bands, 5,484 irreducible k-points): 2.0 min on 32 vCPUs (AMD EPYC).", "Together these used 7.4 vCPU-hours."]}}